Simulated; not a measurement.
{"formula": "FrK2Sc(PO4)2", "space_group": "P-3m1", "property": "effective masses", "method": {"name": "r²SCAN without spin–orbit coupling or phonons, as the bare bands' conductivity masses, averaged over each edge's carriers at 300 K", "program": "The DFT code and BoltzTraP2 26.3.1"}, "notes": ["A carrier's mass is the harmonic mean over directions.", "The distance to the next band is the least at one k-point, among the states within 0.1 eV of the edge.", "Spin–orbit coupling on its heavy atoms can change the masses markedly.", "The remaining notes are on the crystal's structure and ground state.", "Nearly all the compounds of Fr from which the hull is built are copies of like elements' compounds, so a missing competing phase is likelier than usual.", "The gap in r²SCAN is typically 20 to 30% too narrow, by our tests."], "caution": "Some of these results are doubtful; see the notes after them.", "values": {"electron_mass_mₑ": 1.7, "electron_masses_by_direction_mₑ": {"in the ab plane": 1.3, "along c": 5.4}, "electron_density_of_states_mass_mₑ": 1.8, "effective_density_of_conduction_states_at_300_K_per_cm3": 5.8e+19, "conduction_bottom_at": "Γ", "distance_to_the_next_conduction_band_eV": 0.21, "hole_mass_mₑ": 3.9, "hole_masses_by_direction_mₑ": {"in the ab plane": 4.9, "along c": 2.8}, "hole_density_of_states_mass_mₑ": 8.4, "effective_density_of_valence_states_at_300_K_per_cm3": 6.1e+20, "valence_top_at": "A", "distance_to_the_next_valence_band_eV": 0.0}, "structure": {"cell": {"a": 5.515, "c": 7.974}, "sites": [["Fr", "1a", 0, 0, 0], ["K", "2d", "1/3", "2/3", 0.2548], ["Sc", "1b", 0, 0, 0.5], ["P", "2d", "1/3", "2/3", 0.7163], ["O", "2d", "1/3", "2/3", 0.9062], ["O", "6i", 0.1809, 0.8191, 0.6494]], "relaxed_in": "r²SCAN", "starting_structure": "a guess, made by putting other elements into another crystal's structure, with its cell estimated from like compounds, by learned potentials and a fit to DFT's volumes"}, "ground_state": {"method": "r²SCAN", "program": "dft", "energy_above_hull_meV_per_atom": 0, "magnetic_order": "none"}, "notes_on_the_results": {"notes": ["Two bands meet at the valence top, to within 5 meV."], "on_the_method": {"known_error": "We have no test on bands as narrow as its holes', whose masses depend strongly on the functional, and whose real carriers often hop as small polarons, while in our tests the electrons' masses of 12 semiconductors were 8% off HSE06's."}}, "run_times": {"this_property": ["r²SCAN single point with band energies (14 atoms, 48 k-points, bands at 38 k-points): 28 s on 4 vCPUs (Intel Xeon).", "r²SCAN single point with band energies, 4 runs (14 atoms, 48 k-points): from 19 s (bands at 225 k-points) to 30 s (bands at 320 k-points) on 16 vCPUs (Intel Xeon), summing to 97 s.", "BoltzTraP2, band interpolation and Boltzmann transport (14 atoms, 8 bands, 482 irreducible k-points): 7 s on 4 vCPUs (AMD EPYC).", "Together these used 28 vCPU-minutes."]}}